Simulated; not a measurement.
{"material": "Pbcn V₂C(010) on Pm-3m Ca₃SnO(110)", "family": "metals on semiconductors and insulators", "design": {"substrate": "Ca3SnO", "film": "V2C", "fit": 1}, "method": "One abrupt interface between two stoichiometric slabs in vacuum, at 0 K, with the film strained to the substrate. Indices are on the axes of each space group's standard setting. Each crystal was relaxed beforehand in r²SCAN+rVV10 in VASP. The learned potential PET-MAD ranked its faces and endings, and with D3 chose the arrangement, and but for magnetic metals and some other magnets set the film's thinning and inner displacements and each slab's far face, which DFT holds as they are. r²SCAN+rVV10 in our DFT code (PAW, 480 eV, dipole correction) relaxed up to 6 Å on each side of the interface, and the same atoms of each slab alone, for up to three pairs of endings. The values are those of the pair with the highest work of separation less the cost of its two cuts, which is the potential's less what the bare slabs gain in DFT. Band edges are those of the unstrained bulk crystals in HSE06, plus any spin–orbit shift from r²SCAN in VASP, lined up by the atoms' potentials in each slab's middle, and followed to the interface along any field there.", "check_against_measurements": {"summary": "The barriers were compared with published measurements on 249 pairs, whatever face was measured and with a pair's two barriers related by its measured gap, and were 0.45 eV off for electrons and 0.53 for holes (root mean square), with the largest misses on wide gaps. Their differences between two substrates under one metal beat predicting none, though for electrons only narrowly without the gaps of over 5 eV, but those between two metals on one substrate didn't: they were 0.44 eV off against 0.38, though 70% of those measured at 0.2 eV or more had the right sign. The works were compared with those of 62 pairs, mostly from liquid drops on ceramics or glass and then raised by 28% (the median by which the solid metals' calculated surface energies exceed their liquids' measured surface tensions), and were 0.76 J/m² too high on average, most of all on nitrides, SiC and diamond, and their differences were worse than predicting none (1.04 against 0.54 J/m²). The dipole is unchecked. Where two metals' barriers were calculated to differ by 0.65 eV or more, the measured difference was typically a third of that, so a ranking of metals is the calculation's, and may not hold in real contacts. The 25 electron barriers that were calculated at 0.6 eV or less, with 1.5 eV or more for holes, were 0.5 eV too low on average. About a fifth of the library was added after this comparison: most of its magnets, ordered alloys and semimetals, every crystal of over 24 atoms, and those with Pr, Nd or a noble gas. Eleven electron barriers with those metals, seven of them Cr's, were then 0.77 eV off, or 0.43 without Cr on BN, which was 2.2 eV too low. Three more were stopped unfinished.", "properties": {"electron barrier": {"bar": "missed, with an error in a change of substrate of 0.63 eV, against a bar of 0.40 and 1.31 for predicting no change", "least_change_taken_as_resolved": "0.65 eV"}, "hole barrier": {"bar": "missed, with an error in a change of substrate of 0.80 eV, against a bar of 0.40 and 1.71 for predicting no change", "least_change_taken_as_resolved": "0.8 eV"}}, "failed": {"a barrier's change between two metals on one substrate": "an error of 0.44 eV, against a bar of 0.40 and 0.38 for predicting no change", "work of separation": "an error in a change of 1.04 J/m², against a bar of 0.45 and 0.54 for predicting no change"}}, "known_limit": "Against measurements of liquid metals on crystals with a gap, this method's works of separation did worse than predicting no change. They are those of ideal, clean faces, and can be many times the measured ones, above all on diamond, SiC and nitrides.", "warnings": ["Nothing tests how far the two crystals would react in time, or whether this interface could be grown. Other faces, endings or oxygen contents can give very different values."], "caution": "Some of these results are doubtful; see the notes after them.", "substrate": {"formula": "Ca3SnO", "space_group": "Pm-3m", "lattice_lengths_A": [4.809, 4.809, 4.809], "face": "(110)", "cells_in_the_ending": 1, "outer_planes_before_relaxing": "Ca, CaSnO at 1.7 Å (the cut goes through a plane of Ca₂, and leaves it partly filled, with Ca)", "on_the_relaxed_bare_face": "each element's outermost atom lies at a depth of 0.0 Å for Ca, 1.4 Å for O and 1.4 Å for Sn", "hse06_gap_eV": 0.24, "r2scan_rvv10_gap_without_spin_orbit_coupling_eV": 0.12, "spin_orbit_coupling_included": true, "bare_ionisation_energy_eV": 1.86, "bare_electron_affinity_eV": 1.62}, "film": {"formula": "V2C", "space_group": "Pbcn", "lattice_lengths_A": [4.504, 5.737, 4.997], "face": "(010)", "cells_in_the_ending": 1, "outer_planes_before_relaxing": "V₂C, V₂C at 1.5 Å, V₂C at 2.9 Å", "on_the_relaxed_bare_face": "each element's outermost atom lies at a depth of 0.0 Å for C and 0.2 Å for V", "note": "The lattice lengths are the unstrained crystal's, and the bare levels the strained film's.", "bare_work_function_eV": 3.78}, "fit": "3 cells of V₂C(010) on 2 of Ca₃SnO(110), with [001] along [001], in 65.4 Å² and 160 atoms; the film is strained by +0.7% and −3.8% in the plane and +1.2% along its normal", "values": {"electron_barrier_eV": 0.54, "hole_barrier_eV": -0.3, "work_of_separation_J_per_m2": 1.71, "shortest_distance_across_A": 2.33, "interface_dipole_eV": 1.62}, "standard_errors": {"electron_barrier_eV": 0.3, "hole_barrier_eV": 0.3, "interface_dipole_eV": 0.3}, "definitions": {"electron_barrier_eV": "The substrate's conduction edge less the Fermi level.", "hole_barrier_eV": "The Fermi level less the substrate's valence edge.", "work_of_separation_J_per_m2": "The energy to part the interface into two relaxed slabs, with the film still strained.", "shortest_distance_across_A": "The shortest distance between an atom of the substrate and one of the film.", "interface_dipole_eV": "How far joining raises the film's levels against the substrate's, from where a common vacuum level puts them.", "standard_errors": "Rough allowances for tied endings, a field in a slab, charge in r²SCAN's bands or a semimetal's gap on the k-mesh. They aren't statistical, and leave out the method's own error."}, "search": ["the learned potential PET-MAD, with D3's dispersion, relaxed 32 placings of 2 pairs of endings, and has a work of separation of 1.87 J/m² for this one", "Ca₃SnO ends, before relaxing and in one cell of its face, in Ca, CaSnO at 1.7 Å (the cut goes through a plane of Ca₂, and leaves it partly filled, with Ca)", "V₂C ends, before relaxing and in one cell of its face, in V₂C, V₂C at 1.5 Å, V₂C at 2.9 Å"], "other_endings": ["in the same DFT with V₂C ending in V₂C, V₂C at 1.4 Å, V₂C at 2.9 Å, which ranks 0.14 J/m² behind: electron barrier 0.50 eV, hole barrier −0.26 eV, dipole +1.64 eV and work of separation 1.62 J/m², with a bare work function of 3.75 eV for V₂C and C–Ca nearest across (its joined cell's furthest atom, of Ca, moved 0.68 Å; less sure, for charge in r²SCAN's own bands and a negative barrier)"], "bonding": "shortest distance across 2.33 Å (C–Ca, the film's atom first); contacts within 1.17 times their covalent radii and 0.7 Å of both atoms' shortest: C–Ca 4.6 per nm² at 2.33–2.73 Å, V–Ca 10.7 per nm² at 2.70–3.76 Å, V–Sn 6.1 per nm² at 2.91–3.40 Å", "structure": {"cell_A": [[4.809, 0.0, 0.0], [0.0, 13.601, 0.0], [0.0, 0.0, 51.2]], "symbols": "Ca Ca Sn O Ca Ca Ca Sn O Ca Ca Ca Sn O Ca Ca Ca Sn O Ca Ca Ca Sn O Ca Ca Ca Sn O Ca Ca Ca Sn O Ca Ca Ca Sn O Ca Ca Ca Sn O Ca Ca Ca Sn O Ca Ca Ca Sn O Ca Ca Ca Sn O Ca Ca Ca Sn O Ca Ca Ca Sn O Ca V V C C V V V V C C V V V V C C V V V V C C V V V V C C V V V V C C V V V V C C V V V V C C V V V V C C V V V V C C V V V V C C V V V V C C V V V V C C V V V V C C V V V V C C V V", "substrate_atoms": 70, "positions_from_the_learned_potential_A": [[2.4, 5.44, 6.69], [4.81, 3.31, 8.0], [4.8, 13.53, 8.09], [2.4, 3.6, 8.04], [2.4, 1.62, 9.53], [2.4, 5.02, 9.87], [4.81, 0.03, 11.43], [4.81, 3.36, 11.45], [2.4, 13.6, 11.46], [2.4, 5.1, 13.12], [2.4, 1.7, 13.12], [0.0, 3.4, 14.82], [0.0, 0.0, 14.82], [2.4, 3.4, 14.82], [2.4, 1.7, 16.52], [2.4, 5.1, 16.52], [0.0, 0.0, 18.22], [0.0, 3.4, 18.22], [2.4, 0.0, 18.22], [2.4, 5.1, 19.92], [2.4, 1.7, 19.92], [0.0, 3.4, 21.62], [0.0, 0.0, 21.62], [2.4, 3.4, 21.62], [2.4, 1.7, 23.32], [2.4, 5.1, 23.32], [4.8, 0.01, 25.02], [0.01, 3.38, 24.98], [2.4, 13.57, 24.99], [2.43, 5.03, 26.63], [2.42, 1.6, 26.82], [0.1, 3.21, 28.4], [4.75, 0.06, 28.52], [2.44, 3.41, 28.1], [2.66, 4.64, 29.94], [2.4, 12.25, 6.69], [4.81, 10.11, 8.0], [4.8, 6.73, 8.09], [2.4, 10.4, 8.04], [2.4, 8.42, 9.53], [2.4, 11.82, 9.87], [4.81, 6.83, 11.43], [4.81, 10.16, 11.45], [2.4, 6.8, 11.46], [2.4, 11.9, 13.12], [2.4, 8.5, 13.12], [0.0, 10.2, 14.82], [0.0, 6.8, 14.82], [2.4, 10.2, 14.82], [2.4, 8.5, 16.52], [2.4, 11.9, 16.52], [0.0, 6.8, 18.22], [0.0, 10.2, 18.22], [2.4, 6.8, 18.22], [2.4, 11.9, 19.92], [2.4, 8.5, 19.92], [0.0, 10.2, 21.62], [0.0, 6.8, 21.62], [2.4, 10.2, 21.62], [2.4, 8.5, 23.32], [2.4, 11.9, 23.32], [0.0, 6.84, 25.06], [4.78, 10.15, 25.01], [2.41, 6.8, 25.05], [2.37, 11.72, 26.49], [2.38, 8.41, 27.0], [4.69, 10.1, 28.66], [0.09, 6.71, 28.73], [2.34, 10.32, 28.21], [2.26, 12.25, 29.5], [1.92, 3.5, 44.33], [3.52, 0.87, 44.32], [0.33, 13.54, 44.51], [2.73, 2.2, 43.05], [4.32, 3.36, 42.98], [1.14, 1.04, 42.97], [3.56, 1.05, 41.59], [1.9, 3.36, 41.6], [0.33, 2.21, 41.54], [2.73, 13.54, 40.12], [1.16, 1.1, 40.06], [4.3, 3.31, 40.06], [1.89, 3.31, 38.71], [3.57, 1.11, 38.71], [0.32, 13.54, 38.67], [2.73, 2.21, 37.23], [4.31, 3.37, 37.17], [1.15, 1.04, 37.17], [3.56, 1.05, 35.79], [1.89, 3.36, 35.84], [0.33, 2.19, 35.74], [2.75, 13.56, 34.31], [1.16, 1.15, 34.17], [4.3, 3.36, 34.33], [1.96, 3.33, 32.94], [3.54, 1.04, 32.79], [0.39, 13.57, 32.71], [2.76, 2.31, 31.34], [4.48, 3.09, 31.71], [1.17, 1.24, 31.29], [1.92, 8.03, 44.33], [3.52, 5.4, 44.32], [0.33, 4.47, 44.51], [2.73, 6.73, 43.05], [4.32, 7.9, 42.98], [1.14, 5.57, 42.97], [3.56, 5.59, 41.59], [1.9, 7.9, 41.6], [0.33, 6.74, 41.54], [2.73, 4.47, 40.12], [1.16, 5.64, 40.06], [4.3, 7.84, 40.06], [1.89, 7.84, 38.71], [3.57, 5.64, 38.71], [0.32, 4.47, 38.67], [2.73, 6.74, 37.23], [4.31, 7.91, 37.17], [1.15, 5.58, 37.17], [3.56, 5.57, 35.85], [1.89, 7.9, 35.84], [0.31, 6.74, 35.78], [2.72, 4.48, 34.4], [1.14, 5.63, 34.33], [4.29, 7.8, 34.27], [1.87, 7.85, 32.95], [3.46, 5.63, 32.96], [0.33, 4.53, 32.89], [2.58, 6.7, 31.48], [4.19, 7.74, 31.42], [0.81, 5.9, 31.51], [1.92, 12.56, 44.33], [3.52, 9.94, 44.32], [0.33, 9.01, 44.51], [2.73, 11.27, 43.05], [4.32, 12.43, 42.98], [1.14, 10.11, 42.97], [3.56, 10.12, 41.59], [1.9, 12.43, 41.6], [0.33, 11.27, 41.54], [2.73, 9.01, 40.12], [1.16, 10.17, 40.06], [4.3, 12.38, 40.06], [1.89, 12.38, 38.71], [3.57, 10.17, 38.71], [0.32, 9.01, 38.67], [2.73, 11.27, 37.23], [4.31, 12.44, 37.17], [1.15, 10.11, 37.17], [3.56, 10.11, 35.84], [1.91, 12.44, 35.79], [0.33, 11.29, 35.75], [2.72, 8.97, 34.39], [1.15, 10.13, 34.32], [4.35, 12.4, 34.23], [1.99, 12.4, 32.85], [3.54, 10.13, 33.0], [0.28, 8.97, 32.81], [2.92, 11.1, 31.41], [4.47, 12.24, 31.44], [1.15, 10.35, 31.66]], "relaxed_positions_A": [[2.4, 5.44, 6.69], [4.81, 3.31, 8.0], [4.8, 13.53, 8.09], [2.4, 3.6, 8.04], [2.4, 1.62, 9.53], [2.4, 5.02, 9.87], [4.81, 0.03, 11.43], [4.81, 3.36, 11.45], [2.4, 13.6, 11.46], [2.4, 5.1, 13.12], [2.4, 1.7, 13.12], [0.0, 3.4, 14.82], [0.0, 0.0, 14.82], [2.4, 3.4, 14.82], [2.4, 1.7, 16.52], [2.4, 5.1, 16.52], [0.0, 0.0, 18.22], [0.0, 3.4, 18.22], [2.4, 0.0, 18.22], [2.4, 5.1, 19.92], [2.4, 1.7, 19.92], [0.0, 3.4, 21.62], [0.0, 0.0, 21.62], [2.4, 3.4, 21.62], [2.4, 1.7, 23.32], [2.4, 5.1, 23.32], [4.82, 0.02, 25.02], [0.02, 3.4, 24.98], [2.41, 13.59, 24.97], [2.44, 5.06, 26.62], [2.43, 1.62, 26.8], [0.1, 3.24, 28.33], [4.77, 0.08, 28.45], [2.47, 3.45, 28.08], [2.66, 4.61, 29.96], [2.4, 12.25, 6.69], [4.81, 10.11, 8.0], [4.8, 6.73, 8.09], [2.4, 10.4, 8.04], [2.4, 8.42, 9.53], [2.4, 11.82, 9.87], [4.81, 6.83, 11.43], [4.81, 10.16, 11.45], [2.4, 6.8, 11.46], [2.4, 11.9, 13.12], [2.4, 8.5, 13.12], [0.0, 10.2, 14.82], [0.0, 6.8, 14.82], [2.4, 10.2, 14.82], [2.4, 8.5, 16.52], [2.4, 11.9, 16.52], [0.0, 6.8, 18.22], [0.0, 10.2, 18.22], [2.4, 6.8, 18.22], [2.4, 11.9, 19.92], [2.4, 8.5, 19.92], [0.0, 10.2, 21.62], [0.0, 6.8, 21.62], [2.4, 10.2, 21.62], [2.4, 8.5, 23.32], [2.4, 11.9, 23.32], [0.01, 6.85, 25.03], [4.8, 10.15, 25.0], [2.41, 6.82, 25.04], [2.38, 11.77, 26.49], [2.39, 8.46, 26.97], [4.72, 10.17, 28.59], [0.12, 6.74, 28.77], [2.36, 10.36, 28.18], [2.27, 12.28, 29.52], [1.9, 3.48, 44.4], [3.51, 0.85, 44.38], [0.31, 13.53, 44.58], [2.71, 2.18, 43.12], [4.3, 3.35, 43.05], [1.12, 1.02, 43.04], [3.54, 1.04, 41.66], [1.88, 3.35, 41.67], [0.31, 2.19, 41.6], [2.71, 13.52, 40.19], [1.14, 1.09, 40.13], [4.28, 3.29, 40.13], [1.87, 3.29, 38.78], [3.55, 1.09, 38.78], [0.3, 13.53, 38.73], [2.71, 2.19, 37.3], [4.29, 3.36, 37.24], [1.13, 1.03, 37.24], [3.54, 1.03, 35.86], [1.88, 3.37, 35.9], [0.32, 2.17, 35.81], [2.73, 13.54, 34.37], [1.13, 1.13, 34.24], [4.3, 3.33, 34.37], [1.93, 3.3, 33.0], [3.53, 1.07, 32.9], [0.36, 13.55, 32.76], [2.73, 2.28, 31.4], [4.43, 3.07, 31.71], [1.13, 1.23, 31.34], [1.9, 8.01, 44.4], [3.51, 5.39, 44.38], [0.31, 4.46, 44.58], [2.71, 6.72, 43.12], [4.3, 7.88, 43.05], [1.12, 5.56, 43.04], [3.54, 5.57, 41.66], [1.88, 7.88, 41.67], [0.31, 6.72, 41.6], [2.71, 4.46, 40.19], [1.14, 5.62, 40.13], [4.28, 7.83, 40.13], [1.87, 7.83, 38.78], [3.55, 5.62, 38.78], [0.3, 4.46, 38.73], [2.71, 6.72, 37.3], [4.29, 7.89, 37.24], [1.13, 5.56, 37.24], [3.53, 5.54, 35.9], [1.87, 7.9, 35.9], [0.3, 6.73, 35.83], [2.7, 4.46, 34.43], [1.12, 5.62, 34.36], [4.27, 7.79, 34.32], [1.85, 7.82, 32.99], [3.48, 5.62, 33.01], [0.32, 4.51, 32.9], [2.55, 6.67, 31.51], [4.19, 7.68, 31.45], [0.81, 5.89, 31.46], [1.9, 12.55, 44.4], [3.51, 9.92, 44.38], [0.31, 8.99, 44.58], [2.71, 11.25, 43.12], [4.3, 12.41, 43.05], [1.12, 10.09, 43.04], [3.54, 10.1, 41.66], [1.88, 12.41, 41.67], [0.31, 11.26, 41.6], [2.71, 8.99, 40.19], [1.14, 10.16, 40.13], [4.28, 12.36, 40.13], [1.87, 12.36, 38.78], [3.55, 10.16, 38.78], [0.3, 8.99, 38.73], [2.71, 11.26, 37.3], [4.29, 12.42, 37.24], [1.13, 10.1, 37.24], [3.54, 10.09, 35.89], [1.9, 12.43, 35.86], [0.3, 11.27, 35.81], [2.69, 8.97, 34.42], [1.1, 10.11, 34.36], [4.35, 12.38, 34.29], [1.95, 12.36, 32.95], [3.52, 10.14, 33.04], [0.24, 8.93, 32.84], [2.86, 11.11, 31.45], [4.44, 12.18, 31.49], [1.14, 10.29, 31.69]], "largest_force_eV_per_A": 0.064}, "notes_on_the_results": {"warnings": ["Ca₃SnO's bare levels, and so the dipole, are those of its partly filled plane, and may be far from a real surface's. So may the line-up, where the crystals hardly bond.", "r²SCAN all but closes Ca₃SnO's gap, so its edges are less sure.", "The Fermi level has reached r²SCAN's own valence band, whose carriers hold it back, so the barriers are less sure. The edges are read just behind the relaxed atoms.", "A negative barrier's size isn't reliable, since the edges were corrected after the charge had settled, and the k-mesh misses the band's extremum. It means that there is little or no barrier, and that the other is about the gap."]}, "run_times": ["structure search with the learned potential PET-MAD and D3 (160 atoms): 249 s on 16 vCPUs (Intel Xeon).", "r²SCAN+rVV10 potentials and edges of a bulk crystal in our DFT code (5 atoms): 4 s on 16 vCPUs (AMD EPYC).", "HSE06 band edges of a bulk crystal in our DFT code (5 atoms): 8 s on 16 vCPUs (AMD EPYC).", "r²SCAN+rVV10 relaxation of a slab in our DFT code, 5 runs (70 to 160 atoms): 89 to 1,477 s each on 16 vCPUs (AMD EPYC, Intel Xeon).", "r²SCAN+rVV10 single point of a slab in our DFT code, 2 runs (160 atoms): 605 to 609 s each on 60 vCPUs (AMD EPYC, Intel Xeon).", "r²SCAN+rVV10 single point of a slab in our DFT code, 3 runs (70 to 90 atoms): 168 to 342 s each on 16 vCPUs (Intel Xeon)."]}